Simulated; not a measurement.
{"material": "Fm-3m PbS(100) on P6₃/mmc BN(0001)", "family": "junctions of semiconductors and insulators", "design": {"substrate": "BN", "film": "PbS", "fit": 1}, "method": "One abrupt interface between two stoichiometric slabs in vacuum, at 0 K, with the film strained to the substrate. Indices are on the axes of each space group's standard setting. Each crystal was relaxed beforehand in r²SCAN+rVV10 in VASP. The learned potential PET-MAD ranked its faces and endings, and with D3 chose the arrangement, and but for magnetic metals and some other magnets set the film's thinning and inner displacements and each slab's far face, which DFT holds as they are. r²SCAN+rVV10 in our DFT code (PAW, 480 eV, dipole correction) relaxed up to 6 Å on each side of the interface, and the same atoms of each slab alone, for up to three pairs of endings. The values are those of the pair with the highest work of separation less the cost of its two cuts, which is the potential's less what the bare slabs gain in DFT. Band edges are those of the unstrained bulk crystals in HSE06, plus any spin–orbit shift, lined up by the atoms' potentials in each slab's middle, and followed to the interface along any field there. The spin–orbit shifts of PbS are HSE06's own, on that build. They're how far the whole zone's edges move, against the mean potential, when the coupling is turned on.", "check_against_measurements": {"summary": "The valence offsets were compared with published measurements on 103 pairs, whatever face was measured, and the conduction offsets on 40, many of them derived from measured gaps. They were 0.91 and 0.93 eV off (root mean square). Half of the valence offsets were within 0.38 eV, but 19 missed by over 1 eV, and the worst by 3.9 eV. Sorted afterwards, those with a face that is said to be made neutral by a partly filled plane, or with a warning of a field, did no better than predicting no change, and those with a gap of over 6 eV were about 1.2 eV off. The work and the dipole are unchecked. About a fifth of the library was added after this comparison: most of its magnets, ordered alloys and semimetals, every crystal of over 24 atoms, and those with Pr, Nd or a noble gas.", "properties": {"valence offset": {"bar": "missed, with a mean error in a change of 0.92 eV, against a bar of 0.35 and 1.76 for predicting no change", "least_change_taken_as_resolved": "0.95 eV"}, "conduction offset": {"bar": "missed, with a mean error in a change of 0.70 eV, against a bar of 0.35 and 1.42 for predicting no change", "least_change_taken_as_resolved": "0.95 eV"}}}, "known_limit": "Our DFT code often warns that a k-mesh, which is shifted off Γ, lacks the crystal's symmetry. For 107 bulk crystals with that warning, the HSE06 gaps were within 0.1 eV of VASP's. Its effect on the slabs is untested.", "warnings": ["Nothing tests how far the two crystals would react in time, or whether this interface could be grown. Other faces, endings or oxygen contents can give very different values."], "caution": "Some of these results are doubtful; see the notes after them.", "substrate": {"formula": "BN", "space_group": "P6_3/mmc", "lattice_lengths_A": [2.502, 2.502, 6.471], "face": "(0001)", "cells_in_the_ending": 1, "outer_planes_before_relaxing": "BN, BN at 3.2 Å", "on_the_relaxed_bare_face": "each element's outermost atom lies at a depth of 0.0 Å for B and 0.0 Å for N", "hse06_gap_eV": 5.5, "r2scan_rvv10_gap_without_spin_orbit_coupling_eV": 4.72, "spin_orbit_coupling_included": false, "bare_ionisation_energy_eV": 6.57, "bare_electron_affinity_eV": 1.06}, "film": {"formula": "PbS", "space_group": "Fm-3m", "lattice_lengths_A": [5.944, 5.944, 5.944], "face": "(100)", "cells_in_the_ending": 1, "outer_planes_before_relaxing": "PbS, PbS at 3.0 Å", "on_the_relaxed_bare_face": "each element's outermost atom lies at a depth of 0.0 Å for Pb and 0.0 Å for S", "note": "The lattice lengths are the unstrained crystal's, and the bare levels the strained film's.", "hse06_gap_eV": 0.3, "r2scan_rvv10_gap_without_spin_orbit_coupling_eV": 0.59, "spin_orbit_coupling_included": true, "bare_ionisation_energy_eV": 4.46, "bare_electron_affinity_eV": 4.16}, "fit": "3 cells of PbS(100) on 10 of BN(0001), with [011] along [1-100], in 54.2 Å² and 168 atoms; the film is strained by +3.1% and −0.8% in the plane and −0.1% along its normal", "values": {"valence_offset_eV": 2.37, "conduction_offset_eV": -2.83, "work_of_separation_J_per_m2": 0.36, "shortest_distance_across_A": 3.47, "interface_dipole_eV": 0.27, "alignment": "straddling (type I), with the lower conduction edge in PbS and the higher valence edge in PbS"}, "standard_errors": {}, "definitions": {"valence_offset_eV": "The film's valence edge less the substrate's.", "conduction_offset_eV": "The film's conduction edge less the substrate's.", "work_of_separation_J_per_m2": "The energy to part the interface into two relaxed slabs, with the film still strained.", "shortest_distance_across_A": "The shortest distance between an atom of the substrate and one of the film.", "interface_dipole_eV": "How far joining raises the film's levels against the substrate's, from where a common vacuum level puts them."}, "search": ["the learned potential PET-MAD, with D3's dispersion, relaxed 32 placings, and has a work of separation of 0.31 J/m² for this one", "BN ends, before relaxing and in one cell of its face, in BN, BN at 3.2 Å", "PbS ends, before relaxing and in one cell of its face, in PbS, PbS at 3.0 Å"], "other_endings": [], "bonding": "shortest distance across 3.47 Å (S–B, the film's atom first); contacts within 1.17 times their covalent radii and 0.7 Å of both atoms' shortest: none", "structure": {"cell_A": [[0.0, 4.334, 0.0], [-12.511, 0.0, 0.0], [0.0, 0.0, 56.0]], "symbols": "B N B N B N B N B N B N B N B N B N B N B N B N B N B N B N B N B N B N B N B N B N B N B N B N B N B N B N B N B N B N B N B N B N B N B N B N B N B N B N B N B N B N B N B N B N B N B N B N B N B N B N B N B N B N B N B N B N B N B N B N Pb S Pb S Pb S Pb S Pb S Pb S Pb S Pb S Pb S Pb S Pb S Pb S Pb S Pb S Pb S Pb S Pb S Pb S Pb S Pb S Pb S Pb S Pb S Pb S", "substrate_atoms": 120, "positions_from_the_learned_potential_A": [[-9.99, 1.44, 7.62], [-8.74, 0.72, 7.62], [-8.77, 0.71, 10.94], [-10.02, 1.44, 10.94], [-10.01, 1.44, 14.31], [-8.76, 0.72, 14.31], [-8.76, 0.72, 17.55], [-10.01, 1.44, 17.55], [-10.01, 1.45, 20.9], [-8.76, 0.73, 20.9], [-8.8, 0.74, 24.25], [-10.05, 1.46, 24.25], [-11.24, 3.61, 7.62], [-9.99, 2.89, 7.62], [-10.02, 2.88, 10.94], [-11.27, 3.6, 10.94], [-11.26, 3.61, 14.31], [-10.01, 2.89, 14.31], [-10.01, 2.89, 17.55], [-11.26, 3.61, 17.55], [-11.26, 3.62, 20.9], [-10.01, 2.9, 20.9], [-10.06, 2.91, 24.27], [-11.31, 3.63, 24.26], [-7.49, 1.44, 7.62], [-6.24, 0.72, 7.62], [-6.27, 0.71, 10.94], [-7.52, 1.44, 10.94], [-7.51, 1.44, 14.31], [-6.26, 0.72, 14.31], [-6.26, 0.72, 17.55], [-7.51, 1.44, 17.55], [-7.51, 1.45, 20.9], [-6.26, 0.73, 20.9], [-6.3, 0.74, 24.23], [-7.55, 1.46, 24.24], [-8.74, 3.61, 7.62], [-7.49, 2.89, 7.62], [-7.52, 2.88, 10.94], [-8.77, 3.6, 10.94], [-8.76, 3.61, 14.31], [-7.51, 2.89, 14.31], [-7.51, 2.89, 17.55], [-8.76, 3.61, 17.55], [-8.76, 3.62, 20.9], [-7.51, 2.9, 20.9], [-7.55, 2.91, 24.25], [-8.8, 3.63, 24.27], [-4.99, 1.44, 7.62], [-3.74, 0.72, 7.62], [-3.76, 0.71, 10.94], [-5.01, 1.44, 10.94], [-5.0, 1.44, 14.31], [-3.75, 0.72, 14.31], [-3.75, 0.72, 17.55], [-5.0, 1.44, 17.55], [-5.01, 1.45, 20.9], [-3.76, 0.73, 20.9], [-3.8, 0.74, 24.25], [-5.05, 1.46, 24.24], [-6.24, 3.61, 7.62], [-4.99, 2.89, 7.62], [-5.01, 2.88, 10.94], [-6.27, 3.6, 10.94], [-6.26, 3.61, 14.31], [-5.0, 2.89, 14.31], [-5.0, 2.89, 17.55], [-6.26, 3.61, 17.55], [-6.26, 3.62, 20.9], [-5.01, 2.9, 20.9], [-5.05, 2.91, 24.25], [-6.3, 3.63, 24.22], [-2.49, 1.44, 7.62], [-1.23, 0.72, 7.62], [-1.26, 0.71, 10.94], [-2.51, 1.44, 10.94], [-2.5, 1.44, 14.31], [-1.25, 0.72, 14.31], [-1.25, 0.72, 17.55], [-2.5, 1.44, 17.55], [-2.5, 1.45, 20.9], [-1.25, 0.73, 20.9], [-1.3, 0.74, 24.26], [-2.55, 1.46, 24.25], [-3.74, 3.61, 7.62], [-2.49, 2.89, 7.62], [-2.51, 2.88, 10.94], [-3.76, 3.6, 10.94], [-3.75, 3.61, 14.31], [-2.5, 2.89, 14.31], [-2.5, 2.89, 17.55], [-3.75, 3.61, 17.55], [-3.76, 3.62, 20.9], [-2.5, 2.9, 20.9], [-2.55, 2.91, 24.27], [-3.8, 3.63, 24.27], [-12.49, 1.44, 7.62], [-11.24, 0.72, 7.62], [-11.27, 0.71, 10.94], [-0.01, 1.44, 10.94], [0.0, 1.44, 14.31], [-11.26, 0.72, 14.31], [-11.26, 0.72, 17.55], [0.0, 1.44, 17.55], [-0.0, 1.45, 20.9], [-11.26, 0.73, 20.9], [-11.3, 0.74, 24.26], [-0.05, 1.46, 24.27], [-1.23, 3.61, 7.62], [-12.49, 2.89, 7.62], [-0.01, 2.88, 10.94], [-1.26, 3.6, 10.94], [-1.25, 3.61, 14.31], [0.0, 2.89, 14.31], [0.0, 2.89, 17.55], [-1.25, 3.61, 17.55], [-1.25, 3.62, 20.9], [-0.0, 2.9, 20.9], [-0.05, 2.91, 24.26], [-1.3, 3.63, 24.26], [-6.33, 2.55, 48.38], [-8.41, 0.37, 48.35], [-8.41, 0.38, 45.58], [-6.32, 2.54, 45.62], [-6.33, 2.54, 42.47], [-8.41, 0.38, 42.47], [-8.41, 0.38, 39.51], [-6.33, 2.54, 39.51], [-6.33, 2.54, 36.54], [-8.41, 0.38, 36.54], [-8.41, 0.38, 33.57], [-6.33, 2.54, 33.57], [-6.32, 2.55, 30.45], [-8.4, 0.4, 30.43], [-8.42, 0.28, 27.67], [-6.32, 2.64, 27.68], [-2.16, 2.55, 48.38], [-4.24, 0.37, 48.35], [-4.24, 0.38, 45.58], [-2.15, 2.54, 45.62], [-2.16, 2.54, 42.47], [-4.24, 0.38, 42.47], [-4.24, 0.38, 39.51], [-2.16, 2.54, 39.51], [-2.16, 2.54, 36.54], [-4.24, 0.38, 36.54], [-4.24, 0.38, 33.57], [-2.16, 2.54, 33.57], [-2.15, 2.55, 30.48], [-4.23, 0.4, 30.43], [-4.23, 0.28, 27.67], [-2.14, 2.64, 27.71], [-10.5, 2.55, 48.38], [-0.07, 0.37, 48.35], [-0.07, 0.38, 45.58], [-10.49, 2.54, 45.62], [-10.5, 2.54, 42.47], [-0.07, 0.38, 42.47], [-0.07, 0.38, 39.51], [-10.5, 2.54, 39.51], [-10.5, 2.54, 36.54], [-0.07, 0.38, 36.54], [-0.07, 0.38, 33.57], [-10.5, 2.54, 33.57], [-10.49, 2.55, 30.47], [-0.06, 0.4, 30.45], [-0.07, 0.28, 27.7], [-10.49, 2.64, 27.71]], "relaxed_positions_A": [[-9.99, 1.44, 7.62], [-8.74, 0.72, 7.62], [-8.77, 0.71, 10.94], [-10.02, 1.44, 10.94], [-10.01, 1.44, 14.31], [-8.76, 0.72, 14.31], [-8.76, 0.72, 17.55], [-10.01, 1.44, 17.55], [-10.02, 1.45, 20.89], [-8.77, 0.73, 20.89], [-8.8, 0.74, 24.22], [-10.05, 1.46, 24.22], [-11.24, 3.61, 7.62], [-9.99, 2.89, 7.62], [-10.02, 2.88, 10.94], [-11.27, 3.6, 10.94], [-11.26, 3.61, 14.31], [-10.01, 2.89, 14.31], [-10.01, 2.89, 17.55], [-11.26, 3.61, 17.55], [-11.27, 3.62, 20.9], [-10.02, 2.89, 20.89], [-10.06, 2.91, 24.24], [-11.31, 3.63, 24.23], [-7.49, 1.44, 7.62], [-6.24, 0.72, 7.62], [-6.27, 0.71, 10.94], [-7.52, 1.44, 10.94], [-7.51, 1.44, 14.31], [-6.26, 0.72, 14.31], [-6.26, 0.72, 17.55], [-7.51, 1.44, 17.55], [-7.52, 1.45, 20.89], [-6.26, 0.73, 20.89], [-6.3, 0.74, 24.21], [-7.55, 1.46, 24.22], [-8.74, 3.61, 7.62], [-7.49, 2.89, 7.62], [-7.52, 2.88, 10.94], [-8.77, 3.6, 10.94], [-8.76, 3.61, 14.31], [-7.51, 2.89, 14.31], [-7.51, 2.89, 17.55], [-8.76, 3.61, 17.55], [-8.77, 3.62, 20.89], [-7.51, 2.89, 20.89], [-7.55, 2.91, 24.23], [-8.8, 3.63, 24.25], [-4.99, 1.44, 7.62], [-3.74, 0.72, 7.62], [-3.76, 0.71, 10.94], [-5.01, 1.44, 10.94], [-5.0, 1.44, 14.31], [-3.75, 0.72, 14.31], [-3.75, 0.72, 17.55], [-5.0, 1.44, 17.55], [-5.01, 1.45, 20.89], [-3.76, 0.73, 20.89], [-3.8, 0.74, 24.22], [-5.05, 1.46, 24.22], [-6.24, 3.61, 7.62], [-4.99, 2.89, 7.62], [-5.01, 2.88, 10.94], [-6.27, 3.6, 10.94], [-6.26, 3.61, 14.31], [-5.0, 2.89, 14.31], [-5.0, 2.89, 17.55], [-6.26, 3.61, 17.55], [-6.26, 3.62, 20.89], [-5.01, 2.89, 20.89], [-5.05, 2.91, 24.23], [-6.3, 3.63, 24.2], [-2.49, 1.44, 7.62], [-1.23, 0.72, 7.62], [-1.26, 0.71, 10.94], [-2.51, 1.44, 10.94], [-2.5, 1.44, 14.31], [-1.25, 0.72, 14.31], [-1.25, 0.72, 17.55], [-2.5, 1.44, 17.55], [-2.51, 1.45, 20.89], [-1.26, 0.73, 20.9], [-1.3, 0.74, 24.22], [-2.55, 1.46, 24.22], [-3.74, 3.61, 7.62], [-2.49, 2.89, 7.62], [-2.51, 2.88, 10.94], [-3.76, 3.6, 10.94], [-3.75, 3.61, 14.31], [-2.5, 2.89, 14.31], [-2.5, 2.89, 17.55], [-3.75, 3.61, 17.55], [-3.76, 3.62, 20.89], [-2.51, 2.89, 20.89], [-2.55, 2.91, 24.24], [-3.8, 3.63, 24.24], [-12.49, 1.44, 7.62], [-11.24, 0.72, 7.62], [-11.27, 0.71, 10.94], [-0.01, 1.44, 10.94], [0.0, 1.44, 14.31], [-11.26, 0.72, 14.31], [-11.26, 0.72, 17.55], [0.0, 1.44, 17.55], [-0.01, 1.45, 20.9], [-11.27, 0.73, 20.9], [-11.3, 0.74, 24.22], [-0.05, 1.46, 24.23], [-1.23, 3.61, 7.62], [-12.49, 2.89, 7.62], [-0.01, 2.88, 10.94], [-1.26, 3.6, 10.94], [-1.25, 3.61, 14.31], [0.0, 2.89, 14.31], [0.0, 2.89, 17.55], [-1.25, 3.61, 17.55], [-1.26, 3.62, 20.9], [-0.01, 2.89, 20.9], [-0.04, 2.91, 24.23], [-1.29, 3.63, 24.23], [-6.32, 2.56, 48.34], [-8.41, 0.39, 48.31], [-8.4, 0.39, 45.54], [-6.31, 2.56, 45.58], [-6.32, 2.56, 42.44], [-8.41, 0.39, 42.44], [-8.41, 0.39, 39.47], [-6.32, 2.56, 39.47], [-6.32, 2.56, 36.5], [-8.41, 0.39, 36.5], [-8.41, 0.39, 33.53], [-6.32, 2.56, 33.53], [-6.32, 2.53, 30.45], [-8.4, 0.4, 30.42], [-8.41, 0.26, 27.64], [-6.32, 2.65, 27.67], [-2.15, 2.56, 48.34], [-4.24, 0.39, 48.31], [-4.23, 0.39, 45.54], [-2.14, 2.56, 45.58], [-2.15, 2.56, 42.44], [-4.24, 0.39, 42.44], [-4.24, 0.39, 39.47], [-2.15, 2.56, 39.47], [-2.15, 2.56, 36.5], [-4.24, 0.39, 36.5], [-4.24, 0.39, 33.53], [-2.15, 2.56, 33.53], [-2.15, 2.53, 30.46], [-4.24, 0.4, 30.42], [-4.23, 0.26, 27.65], [-2.15, 2.65, 27.68], [-10.49, 2.56, 48.34], [-0.07, 0.39, 48.31], [-0.06, 0.39, 45.54], [-10.48, 2.56, 45.58], [-10.49, 2.56, 42.44], [-0.06, 0.39, 42.44], [-0.06, 0.39, 39.47], [-10.49, 2.56, 39.47], [-10.49, 2.56, 36.5], [-0.06, 0.39, 36.5], [-0.06, 0.39, 33.53], [-10.49, 2.56, 33.53], [-10.49, 2.53, 30.46], [-0.06, 0.4, 30.42], [-0.07, 0.25, 27.64], [-10.49, 2.65, 27.68]], "largest_force_eV_per_A": 0.047}, "notes_on_the_results": {"warnings": ["Spin–orbit coupling may close or invert PbS's gap, so its edges may be out by a few tenths of an eV.", "The comparison with measurements had no search of the whole zone, and took every spin–orbit shift from r²SCAN, so it doesn't test how the edges of PbS are found here."]}, "run_times": ["structure search with the learned potential PET-MAD and D3 (168 atoms): 775 s on 16 vCPUs (AMD EPYC).", "r²SCAN+rVV10 potentials and edges of a bulk crystal in our DFT code, 2 runs (2 to 4 atoms): 3 to 5 s each on 16 vCPUs (AMD EPYC).", "HSE06 band edges of a bulk crystal in our DFT code, 2 runs (2 to 4 atoms): 4 to 8 s each on 16 vCPUs (AMD EPYC).", "r²SCAN+rVV10 relaxation of a slab in our DFT code, 3 runs (48 to 168 atoms): 40 to 414 s each on 16 vCPUs (AMD EPYC, Intel Xeon).", "r²SCAN+rVV10 single point of a slab in our DFT code, 3 runs (48 to 168 atoms): 23 to 229 s each on 16 vCPUs (AMD EPYC, Intel Xeon).", "HSE06 band edges of BN, at listed points and over the zone, in our DFT code (4 atoms): 6 s on 16 vCPUs (AMD EPYC).", "HSE06 band edges of PbS, at listed points and over the zone, in our DFT code (2 atoms): 9 s on 16 vCPUs (AMD EPYC).", "HSE06 band edges of PbS over the zone, without and with spin–orbit coupling, each started from r²SCAN, in our DFT code (2 atoms): 54 s on 16 vCPUs (Intel Xeon)."]}